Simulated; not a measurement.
{"formula": "Ac2(CN2)NCl", "space_group": "Cmmm", "property": "band gap", "method": {"name": "HSE06, without phonons or spin–orbit coupling, but for the values that name the coupling", "program": "dft", "known_error": "In our tests on 150 semiconductors to which it gave 1 to 4 eV, HSE06 missed the measured gap by 0.3 eV on average, and was up to about 1 eV too narrow in ionic ones."}, "notes": ["The change that spin–orbit coupling makes to the gap is from HSE06 made self-consistent with it.", "Coordinates of k are in the reciprocal axes of the conventional cell."], "structure": {"cell": {"a": 9.962, "b": 13.746, "c": 4.101}, "sites": [["Ac", "4g", 0.2099, 0, 0], ["Ac", "4j", 0, 0.3592, 0.5], ["C", "4e", 0.25, 0.25, 0], ["N", "4h", 0.3436, 0, 0.5], ["N", "8p", 0.1744, 0.3205, 0], ["Cl", "4j", 0, 0.1219, 0.5]], "relaxed_in": "r²SCAN", "starting_structure": "a guess, made by putting other elements into another crystal's structure, and relaxing or resizing it with learned potentials"}, "values": {"band_gap_eV": 2.62, "gap_type": "indirect", "valence_top_at": "zone-boundary point k = (0, 0, 0.5)", "conduction_bottom_at": "zone-boundary point k = (0, 1, 0)", "least_direct_gap_eV": 3.34, "least_direct_gap_at": "Γ", "band_gap_with_spin_orbit_eV": 2.59, "least_direct_gap_with_spin_orbit_eV": 3.32}, "ground_state": {"method": "r²SCAN", "program": "dft", "energy_above_hull_meV_per_atom": 0, "band_gap_eV": 1.98, "band_gap_with_spin_orbit_eV": 1.96, "magnetic_order": "none"}, "run_times": {"this_property": ["HSE06 single point with band energies (14 atoms, 54 k-points, bands at 5 k-points): 22 s on 32 vCPUs (AMD EPYC).", "HSE06 single point (14 atoms, 16 k-points): 15 s on 16 vCPUs (AMD EPYC).", "HSE06+SOC single point (14 atoms, 16 k-points): 4.3 min on 32 vCPUs (AMD EPYC).", "Together these used 2.6 vCPU-hours."]}}